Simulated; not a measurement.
{"material": "P6₃/mmc Hf₂S(0001) on P6₃/mmc AgAlO₂(10-10)", "family": "metals on semiconductors and insulators", "design": {"substrate": "AgAlO2", "film": "Hf2S", "fit": 1}, "method": "One abrupt interface between two stoichiometric slabs in vacuum, at 0 K, with the film strained to the substrate. Indices are on the axes of each space group's standard setting. Each crystal was relaxed beforehand in r²SCAN+rVV10 in VASP. The learned potential PET-MAD ranked its faces and endings, and with D3 chose the arrangement, and but for magnetic metals and some other magnets set the film's thinning and inner displacements and each slab's far face, which DFT holds as they are. r²SCAN+rVV10 in our DFT code (PAW, 480 eV, dipole correction) relaxed up to 6 Å on each side of the interface, and the same atoms of each slab alone, for up to three pairs of endings. The values are those of the pair with the highest work of separation less the cost of its two cuts, which is the potential's less what the bare slabs gain in DFT. Band edges are those of the unstrained bulk crystals in HSE06, plus any spin–orbit shift from r²SCAN in VASP, lined up by the atoms' potentials in each slab's middle, and followed to the interface along any field there.", "check_against_measurements": {"summary": "The barriers were compared with published measurements on 249 pairs, whatever face was measured and with a pair's two barriers related by its measured gap, and were 0.45 eV off for electrons and 0.53 for holes (root mean square), with the largest misses on wide gaps. Their differences between two substrates under one metal beat predicting none, though for electrons only narrowly without the gaps of over 5 eV, but those between two metals on one substrate didn't: they were 0.44 eV off against 0.38, though 70% of those measured at 0.2 eV or more had the right sign. The works were compared with those of 62 pairs, mostly from liquid drops on ceramics or glass and then raised by 28% (the median by which the solid metals' calculated surface energies exceed their liquids' measured surface tensions), and were 0.76 J/m² too high on average, most of all on nitrides, SiC and diamond, and their differences were worse than predicting none (1.04 against 0.54 J/m²). The dipole is unchecked. Where two metals' barriers were calculated to differ by 0.65 eV or more, the measured difference was typically a third of that, so a ranking of metals is the calculation's, and may not hold in real contacts. The 25 electron barriers that were calculated at 0.6 eV or less, with 1.5 eV or more for holes, were 0.5 eV too low on average. About a fifth of the library was added after this comparison: most of its magnets, ordered alloys and semimetals, every crystal of over 24 atoms, and those with Pr, Nd or a noble gas. Eleven electron barriers with those metals, seven of them Cr's, were then 0.77 eV off, or 0.43 without Cr on BN, which was 2.2 eV too low. Three more were stopped unfinished.", "properties": {"electron barrier": {"bar": "missed, with an error in a change of substrate of 0.63 eV, against a bar of 0.40 and 1.31 for predicting no change", "least_change_taken_as_resolved": "0.65 eV"}, "hole barrier": {"bar": "missed, with an error in a change of substrate of 0.80 eV, against a bar of 0.40 and 1.71 for predicting no change", "least_change_taken_as_resolved": "0.8 eV"}}, "failed": {"a barrier's change between two metals on one substrate": "an error of 0.44 eV, against a bar of 0.40 and 0.38 for predicting no change", "work of separation": "an error in a change of 1.04 J/m², against a bar of 0.45 and 0.54 for predicting no change"}}, "known_limit": "Against measurements of liquid metals on crystals with a gap, this method's works of separation did worse than predicting no change. They are those of ideal, clean faces, and can be many times the measured ones, above all on diamond, SiC and nitrides.", "warnings": ["Nothing tests how far the two crystals would react in time, or whether this interface could be grown. Other faces, endings or oxygen contents can give very different values."], "caution": "Some of these results are doubtful; see the notes after them.", "substrate": {"formula": "AgAlO2", "space_group": "P6_3/mmc", "lattice_lengths_A": [2.869, 2.869, 12.224], "face": "(10-10)", "cells_in_the_ending": 1, "outer_planes_before_relaxing": "AgO₂, Al₂ at 0.8 Å, AgO₂ at 1.7 Å, AgO₂ at 2.5 Å", "on_the_relaxed_bare_face": "each element's outermost atom lies at a depth of 0.0 Å for Ag, 0.2 Å for O and 1.0 Å for Al", "hse06_gap_eV": 2.88, "r2scan_rvv10_gap_without_spin_orbit_coupling_eV": 1.92, "spin_orbit_coupling_included": true, "bare_ionisation_energy_eV": 6.54, "bare_electron_affinity_eV": 3.66}, "film": {"formula": "Hf2S", "space_group": "P6_3/mmc", "lattice_lengths_A": [3.366, 3.366, 11.71], "face": "(0001)", "cells_in_the_ending": 1, "outer_planes_before_relaxing": "Hf, Hf at 2.3 Å", "on_the_relaxed_bare_face": "each element's outermost atom lies at a depth of 0.0 Å for Hf and 4.1 Å for S", "note": "The lattice lengths are the unstrained crystal's, and the bare levels the strained film's.", "bare_work_function_eV": 4.45}, "fit": "7 cells of Hf₂S(0001) on 2 of AgAlO₂(10-10), with [1-100] along [1-210], in 70.1 Å² and 170 atoms; the film is strained by +3.8% and −1.6% in the plane and −0.8% along its normal", "values": {"electron_barrier_eV": 0.34, "hole_barrier_eV": 2.53, "work_of_separation_J_per_m2": 3.81, "shortest_distance_across_A": 2.17, "interface_dipole_eV": 0.44}, "standard_errors": {}, "definitions": {"electron_barrier_eV": "The substrate's conduction edge less the Fermi level.", "hole_barrier_eV": "The Fermi level less the substrate's valence edge.", "work_of_separation_J_per_m2": "The energy to part the interface into two relaxed slabs, with the film still strained.", "shortest_distance_across_A": "The shortest distance between an atom of the substrate and one of the film.", "interface_dipole_eV": "How far joining raises the film's levels against the substrate's, from where a common vacuum level puts them."}, "search": ["the learned potential PET-MAD, with D3's dispersion, relaxed 32 placings of 2 pairs of endings, and has a work of separation of 3.75 J/m² for this one", "AgAlO₂ ends, before relaxing and in one cell of its face, in AgO₂, Al₂ at 0.8 Å, AgO₂ at 1.7 Å, AgO₂ at 2.5 Å", "Hf₂S ends, before relaxing and in one cell of its face, in Hf, Hf at 2.3 Å"], "other_endings": [], "bonding": "shortest distance across 2.17 Å (Hf–O, the film's atom first); contacts within 1.17 times their covalent radii and 0.7 Å of both atoms' shortest: Hf–O 17.1 per nm² at 2.17–2.25 Å, Hf–Ag 8.6 per nm² at 2.72–2.83 Å", "structure": {"cell_A": [[-5.738, 0.0, 0.0], [-2.869, -12.224, 0.0], [0.0, 0.0, 44.8]], "symbols": "Ag O O Al Al Ag O O Ag O O Al Al Ag O O Ag O O Al Al Ag O O Ag O O Al Al Ag O O Ag O O Al Al Ag O O Ag O O Al Al Ag O O Ag O O Al Al Ag O O Ag O O Al Al Ag O O Ag O O Al Al Ag O O Ag O O Al Al Ag O O Ag O O Al Al Ag O O Ag O O Al Al Ag O O Ag O O Al Al Ag O O Ag O O Al Al Ag O O Ag O O Al Al Ag O O Ag O O Al Al Ag O O S Hf Hf S Hf Hf S Hf Hf S Hf Hf S Hf Hf S Hf Hf S Hf Hf S Hf Hf S Hf Hf S Hf Hf S Hf Hf S Hf Hf S Hf Hf S Hf Hf", "substrate_atoms": 128, "positions_from_the_learned_potential_A": [[-5.74, -9.17, 6.95], [-5.74, -11.28, 7.13], [-5.74, -7.07, 7.13], [-4.3, -12.01, 7.97], [-4.3, -6.33, 7.97], [-2.87, -3.06, 8.67], [-2.87, -0.93, 8.67], [-2.87, -5.18, 8.67], [-4.3, -9.17, 9.55], [-4.3, -11.27, 9.66], [-4.3, -7.07, 9.66], [-2.87, -0.02, 10.42], [-5.74, -6.09, 10.42], [-4.3, -3.06, 11.21], [-4.3, -0.97, 11.24], [-4.3, -5.14, 11.24], [-5.74, -9.17, 12.05], [-5.74, -11.28, 12.08], [-5.74, -7.05, 12.08], [-1.43, 0.0, 12.9], [-4.3, -6.11, 12.9], [-2.87, -3.06, 13.73], [-2.87, -0.95, 13.73], [-2.87, -5.16, 13.73], [-4.3, -9.17, 14.56], [-4.3, -11.27, 14.56], [-4.3, -7.07, 14.56], [-2.87, 0.0, 15.38], [-5.74, -6.11, 15.38], [-4.3, -3.06, 16.21], [-4.3, -0.95, 16.21], [-4.3, -5.16, 16.21], [-5.74, -9.17, 17.04], [-5.74, -11.27, 17.04], [-5.74, -7.07, 17.04], [-1.43, 0.0, 17.87], [-4.3, -6.11, 17.87], [-2.87, -3.06, 18.7], [-2.87, -0.95, 18.7], [-2.87, -5.16, 18.7], [-4.3, -9.17, 19.52], [-4.3, -11.27, 19.52], [-4.3, -7.07, 19.52], [-2.87, 0.0, 20.35], [-5.74, -6.11, 20.35], [-4.33, -3.06, 21.15], [-4.3, -0.95, 21.2], [-4.3, -5.17, 21.2], [-5.73, -9.16, 22.09], [-5.73, -11.25, 22.04], [-5.73, -7.08, 22.04], [-4.31, -12.21, 22.81], [-4.31, -6.12, 22.81], [-2.98, -3.03, 23.64], [-2.86, -0.91, 23.66], [-2.86, -5.13, 23.69], [-3.92, -9.17, 25.48], [-4.28, -11.29, 24.55], [-4.27, -7.03, 24.55], [-5.71, -12.03, 25.31], [-5.72, -6.31, 25.3], [-2.41, -2.27, 26.14], [-5.63, -11.08, 26.97], [-2.74, -5.86, 26.92], [-2.87, -9.17, 6.95], [-2.87, -11.28, 7.13], [-2.87, -7.07, 7.13], [-7.17, -12.01, 7.97], [-7.17, -6.33, 7.97], [-5.74, -3.06, 8.67], [-5.74, -0.93, 8.67], [-5.74, -5.18, 8.67], [-7.17, -9.17, 9.55], [-7.17, -11.27, 9.66], [-7.17, -7.07, 9.66], [-5.74, -0.02, 10.42], [-2.87, -6.09, 10.42], [-1.43, -3.06, 11.21], [-1.44, -0.97, 11.24], [-1.43, -5.14, 11.24], [-2.87, -9.17, 12.05], [-2.87, -11.28, 12.08], [-2.87, -7.05, 12.08], [-4.3, 0.0, 12.9], [-7.17, -6.11, 12.9], [-5.74, -3.06, 13.73], [-5.74, -0.95, 13.73], [-5.74, -5.16, 13.73], [-7.17, -9.17, 14.56], [-7.17, -11.27, 14.56], [-7.17, -7.07, 14.56], [-5.74, 0.0, 15.38], [-2.87, -6.11, 15.38], [-1.43, -3.06, 16.21], [-1.43, -0.95, 16.21], [-1.43, -5.16, 16.21], [-2.87, -9.17, 17.04], [-2.87, -11.27, 17.04], [-2.87, -7.07, 17.04], [-4.3, 0.0, 17.87], [-7.17, -6.11, 17.87], [-5.74, -3.06, 18.7], [-5.74, -0.95, 18.7], [-5.74, -5.16, 18.7], [-7.17, -9.17, 19.52], [-7.17, -11.27, 19.52], [-7.17, -7.07, 19.52], [-5.74, 0.0, 20.35], [-2.87, -6.11, 20.35], [-1.46, -3.06, 21.15], [-1.43, -0.95, 21.2], [-1.43, -5.17, 21.2], [-2.86, -9.16, 22.12], [-2.87, -11.27, 22.07], [-2.86, -7.06, 22.07], [-7.16, -12.21, 22.81], [-7.16, -6.12, 22.81], [-5.85, -3.08, 23.62], [-5.73, -0.98, 23.69], [-5.73, -5.2, 23.67], [-7.1, -9.17, 25.82], [-7.17, -11.31, 24.6], [-7.18, -7.01, 24.59], [-2.87, -12.17, 25.17], [-2.87, -6.16, 25.17], [-5.41, -3.85, 26.14], [-5.58, -0.25, 26.92], [-5.62, -7.26, 26.96], [-2.75, -2.19, 37.85], [-4.7, -2.18, 36.34], [-3.78, -3.92, 33.93], [-2.86, -2.18, 32.17], [-3.79, -3.91, 30.4], [-4.65, -1.99, 28.04], [-5.62, -3.93, 37.85], [-1.83, -3.93, 36.34], [-6.65, -5.67, 33.93], [-5.73, -3.92, 32.17], [-6.66, -5.69, 30.45], [-1.8, -4.13, 28.06], [-5.62, -7.42, 37.85], [-1.83, -7.42, 36.34], [-6.65, -9.16, 33.93], [-5.73, -7.42, 32.19], [-6.63, -9.16, 30.45], [-1.79, -7.44, 28.11], [-2.75, -5.68, 37.85], [-4.7, -5.67, 36.34], [-3.78, -7.42, 33.93], [-2.87, -5.66, 32.18], [-3.78, -7.44, 30.45], [-4.67, -5.77, 28.13], [-5.62, -10.92, 37.85], [-7.57, -10.91, 36.34], [-3.78, -0.43, 33.93], [-5.73, -10.91, 32.19], [-3.79, -0.42, 30.45], [-7.52, -10.89, 28.11], [-2.75, -9.17, 37.85], [-4.7, -9.17, 36.34], [-3.78, -10.91, 33.93], [-2.85, -9.16, 32.19], [-3.78, -10.88, 30.45], [-4.84, -9.16, 28.06], [-5.62, -0.44, 37.85], [-1.83, -0.44, 36.34], [-0.91, -2.18, 33.93], [-5.74, -0.44, 32.18], [-0.91, -2.2, 30.4], [-1.78, -0.33, 28.14]], "relaxed_positions_A": [[-5.74, -9.17, 6.95], [-5.74, -11.28, 7.13], [-5.74, -7.07, 7.13], [-4.3, -12.01, 7.97], [-4.3, -6.33, 7.97], [-2.87, -3.06, 8.67], [-2.87, -0.93, 8.67], [-2.87, -5.18, 8.67], [-4.3, -9.17, 9.55], [-4.3, -11.27, 9.66], [-4.3, -7.07, 9.66], [-2.87, -0.02, 10.42], [-5.74, -6.09, 10.42], [-4.3, -3.06, 11.21], [-4.3, -0.97, 11.24], [-4.3, -5.14, 11.24], [-5.74, -9.17, 12.05], [-5.74, -11.28, 12.08], [-5.74, -7.05, 12.08], [-1.43, 0.0, 12.9], [-4.3, -6.11, 12.9], [-2.87, -3.06, 13.73], [-2.87, -0.95, 13.73], [-2.87, -5.16, 13.73], [-4.3, -9.17, 14.56], [-4.3, -11.27, 14.56], [-4.3, -7.07, 14.56], [-2.87, 0.0, 15.38], [-5.74, -6.11, 15.38], [-4.3, -3.06, 16.21], [-4.3, -0.95, 16.21], [-4.3, -5.16, 16.21], [-5.74, -9.17, 17.04], [-5.74, -11.27, 17.04], [-5.74, -7.07, 17.04], [-1.43, 0.0, 17.87], [-4.3, -6.11, 17.87], [-2.87, -3.06, 18.7], [-2.87, -0.95, 18.7], [-2.87, -5.16, 18.7], [-4.3, -9.17, 19.52], [-4.3, -11.27, 19.52], [-4.3, -7.07, 19.52], [-2.87, 0.0, 20.35], [-5.74, -6.11, 20.35], [-4.35, -3.05, 21.26], [-4.31, -0.95, 21.18], [-4.31, -5.15, 21.17], [-5.76, -9.17, 22.04], [-5.74, -11.25, 22.01], [-5.74, -7.09, 22.01], [-4.31, -12.26, 22.8], [-4.31, -6.08, 22.8], [-3.56, -3.02, 24.04], [-2.88, -0.88, 23.64], [-2.87, -5.15, 23.64], [-4.47, -9.17, 24.55], [-4.26, -11.29, 24.53], [-4.26, -7.05, 24.53], [-5.71, -12.04, 25.3], [-5.7, -6.29, 25.29], [-2.24, -2.2, 26.22], [-5.52, -10.9, 26.91], [-2.6, -5.92, 26.9], [-2.87, -9.17, 6.95], [-2.87, -11.28, 7.13], [-2.87, -7.07, 7.13], [-7.17, -12.01, 7.97], [-7.17, -6.33, 7.97], [-5.74, -3.06, 8.67], [-5.74, -0.93, 8.67], [-5.74, -5.18, 8.67], [-7.17, -9.17, 9.55], [-7.17, -11.27, 9.66], [-7.17, -7.07, 9.66], [-5.74, -0.02, 10.42], [-2.87, -6.09, 10.42], [-1.43, -3.06, 11.21], [-1.44, -0.97, 11.24], [-1.43, -5.14, 11.24], [-2.87, -9.17, 12.05], [-2.87, -11.28, 12.08], [-2.87, -7.05, 12.08], [-4.3, 0.0, 12.9], [-7.17, -6.11, 12.9], [-5.74, -3.06, 13.73], [-5.74, -0.95, 13.73], [-5.74, -5.16, 13.73], [-7.17, -9.17, 14.56], [-7.17, -11.27, 14.56], [-7.17, -7.07, 14.56], [-5.74, 0.0, 15.38], [-2.87, -6.11, 15.38], [-1.43, -3.06, 16.21], [-1.43, -0.95, 16.21], [-1.43, -5.16, 16.21], [-2.87, -9.17, 17.04], [-2.87, -11.27, 17.04], [-2.87, -7.07, 17.04], [-4.3, 0.0, 17.87], [-7.17, -6.11, 17.87], [-5.74, -3.06, 18.7], [-5.74, -0.95, 18.7], [-5.74, -5.16, 18.7], [-7.17, -9.17, 19.52], [-7.17, -11.27, 19.52], [-7.17, -7.07, 19.52], [-5.74, 0.0, 20.35], [-2.87, -6.11, 20.35], [-1.48, -3.06, 21.28], [-1.44, -0.96, 21.17], [-1.44, -5.16, 21.18], [-2.87, -9.17, 22.1], [-2.87, -11.27, 22.03], [-2.87, -7.07, 22.03], [-7.16, -12.23, 22.82], [-7.16, -6.11, 22.82], [-6.44, -3.1, 24.09], [-5.74, -0.95, 23.64], [-5.74, -5.23, 23.64], [-7.86, -9.16, 25.88], [-7.18, -11.28, 24.62], [-7.17, -7.04, 24.62], [-2.86, -12.21, 25.15], [-2.86, -6.12, 25.15], [-5.04, -3.91, 26.22], [-5.48, -0.19, 26.9], [-5.51, -7.43, 26.91], [-2.61, -2.19, 37.79], [-4.56, -2.19, 36.28], [-3.64, -3.93, 33.87], [-2.72, -2.19, 32.1], [-3.66, -3.91, 30.32], [-4.55, -1.88, 27.95], [-5.48, -3.94, 37.79], [-1.69, -3.93, 36.28], [-6.51, -5.68, 33.87], [-5.59, -3.92, 32.1], [-6.52, -5.71, 30.42], [-1.65, -4.22, 27.94], [-5.48, -7.43, 37.79], [-1.69, -7.42, 36.28], [-6.51, -9.17, 33.87], [-5.58, -7.42, 32.16], [-6.45, -9.17, 30.43], [-1.63, -7.49, 28.11], [-2.61, -5.68, 37.79], [-4.56, -5.68, 36.28], [-3.64, -7.42, 33.87], [-2.74, -5.66, 32.13], [-3.64, -7.48, 30.42], [-4.52, -5.89, 28.08], [-5.48, -10.92, 37.79], [-7.43, -10.92, 36.28], [-3.64, -0.44, 33.87], [-5.58, -10.91, 32.16], [-3.66, -0.4, 30.42], [-7.37, -10.85, 28.11], [-2.61, -9.17, 37.79], [-4.56, -9.17, 36.28], [-3.64, -10.91, 33.87], [-2.71, -9.17, 32.15], [-3.64, -10.86, 30.42], [-4.61, -9.17, 27.92], [-5.48, -0.44, 37.79], [-1.69, -0.44, 36.28], [-0.77, -2.18, 33.87], [-5.61, -0.45, 32.13], [-0.79, -2.2, 30.32], [-1.66, -0.22, 28.08]], "largest_force_eV_per_A": 0.061}, "notes_on_the_results": {"warnings": ["The joined cell has rearranged, moving an atom of O in AgAlO₂ by 2.9 Å, and another search could end elsewhere.", "The crystals have begun to react or mix, and the values include that. These atoms have lost at least half of their shortest bonds to their own crystal, and are bonded to the other: 2 Ag of AgAlO₂ (from O to Hf), 2 O of AgAlO₂ (from Al to Hf) and 2 O of AgAlO₂ (from Ag to Hf)."]}, "run_times": ["structure search with the learned potential PET-MAD and D3 (170 atoms): 652 s on 16 vCPUs (AMD EPYC).", "r²SCAN+rVV10 potentials and edges of a bulk crystal in our DFT code (8 atoms): 3 s on 16 vCPUs (AMD EPYC).", "HSE06 band edges of a bulk crystal in our DFT code (8 atoms): 8 s on 16 vCPUs (AMD EPYC).", "r²SCAN+rVV10 relaxation of a slab in our DFT code, 3 runs (42 to 170 atoms): 135 to 931 s each on 16 vCPUs (AMD EPYC, Intel Xeon).", "r²SCAN+rVV10 single point of a slab in our DFT code (170 atoms): 462 s on 60 vCPUs (Intel Xeon).", "r²SCAN+rVV10 single point of a slab in our DFT code, 2 runs (42 to 128 atoms): 138 to 180 s each on 16 vCPUs (AMD EPYC, Intel Xeon)."]}